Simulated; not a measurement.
{"formula": "Rb2La2IrO7", "space_group": "R-3c", "property": "effective masses", "method": {"name": "r²SCAN without spin–orbit coupling or phonons, as the bare bands' conductivity masses, averaged over each edge's carriers at 300 K", "program": "The DFT code and BoltzTraP2 26.3.1"}, "notes": ["A carrier's mass is the harmonic mean over directions.", "The distance to the next band is the least at one k-point, among the states within 0.1 eV of the edge.", "The masses are averaged over magnetic domains.", "Spin–orbit coupling on its heavy atoms can change the masses markedly.", "The moments are held in their order, which a real crystal may have lost at 300 K. Another order, even of nearly the same energy, can halve or double a heavy mass.", "Values are capped at 50 mₑ. A heavier mass is only rough, and the interpolation's noise can make it far too light.", "The remaining notes are on the crystal's structure and ground state.", "With spin–orbit coupling a gap in r²SCAN is usually too narrow, so it needn't be nearer the real one than the gap without.", "The magnetic orders were compared without spin–orbit coupling, which is strong on Ir, and can change which is lowest.", "r²SCAN can choose the wrong magnetic order, or give one to a crystal that really has none."], "caution": "Some of these results are doubtful; see the notes after them.", "structure": {"cell": {"a": 5.763, "c": 39.646}, "sites": [["Rb", "12c", 0, 0, 0.087], ["La", "12c", 0, 0, 0.1918], ["Ir", "6b", 0, 0, 0], ["O", "6a", 0, 0, 0.25], ["O", "36f", 0.0183, 0.4345, 0.1929]], "relaxed_in": "r²SCAN", "starting_structure": "a guess, made by putting other elements into another crystal's structure, and relaxing or resizing it with learned potentials"}, "values": {"electron_mass_mₑ": 10, "electron_masses_by_direction_mₑ": {"in the ab plane": 7.1, "along c": "over 50"}, "electron_density_of_states_mass_mₑ": 13, "effective_density_of_conduction_states_at_300_K_per_cm3": 1.2e+21, "distance_to_the_next_conduction_band_of_its_spin_eV": 0.0, "hole_mass_mₑ": 8.3, "hole_masses_by_direction_mₑ": {"in the ab plane": 5.9, "along c": "over 50"}, "hole_density_of_states_mass_mₑ": 10, "effective_density_of_valence_states_at_300_K_per_cm3": 8.1e+20, "distance_to_the_next_valence_band_of_its_spin_eV": 0.0}, "ground_state": {"method": "r²SCAN", "program": "dft", "energy_above_hull_meV_per_atom": 0, "magnetic_order": "antiferromagnetic"}, "notes_on_the_results": {"notes": ["Electrons: 7.10 mₑ in the ab plane and 210 along c, with a harmonic mean of 10.5. Their density-of-states mass, with all bands and valleys, is 13.2 mₑ. At the edge's own wavevector, the next band of its spin lies 0.01 eV higher. Among the states within 0.1 eV of the edge, that vertical distance falls to zero.", "Holes: 5.86 mₑ in the ab plane and 53 along c, with a harmonic mean of 8.33. Their density-of-states mass, with all bands and valleys, is 10.2 mₑ. At the edge's own wavevector, the next band of its spin lies 0.03 eV lower. Among the states within 0.1 eV of the edge, that vertical distance falls to zero.", "The gap of these bands, 1.07 eV, is well under HSE06's, 2.23, so their edges may be other states than the real ones, or have other shapes.", "The magnetic cell is twice as large as the crystal's primitive cell. That folds the bands, so the next band can be the same one, brought from another wavevector.", "The remaining notes are on the crystal's structure and ground state.", "The ground state's band edges weren't searched for again with spin–orbit coupling, so its gap with that may be too wide.", "Without a U, the gap in r²SCAN of a compound with moments on an open d shell can be several times too narrow."], "on_the_method": {"known_error": "We have no test on magnets or on bands as narrow as its electrons' and holes', whose masses depend strongly on the functional, and whose real carriers often hop as small polarons."}}, "run_times": {"this_property": ["r²SCAN single point with band energies, 7 runs (48 atoms, 72 k-points, spin-polarised): from 97 s (bands at 25 k-points) to 10 min (bands at 160 k-points) on 16 vCPUs (Intel Xeon), summing to 38 min.", "BoltzTraP2, band interpolation and Boltzmann transport (48 atoms, 28 bands, 309 irreducible k-points): 5 s on 4 vCPUs (AMD EPYC).", "Together these used 10 vCPU-hours."]}}